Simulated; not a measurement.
{"material": "Cmcm CaPtO₃(011) on I-42d AgGaSe₂(101)", "family": "junctions of semiconductors and insulators", "design": {"substrate": "AgGaSe2", "film": "CaPtO3", "fit": 1}, "method": "One abrupt interface between two stoichiometric slabs in vacuum, at 0 K, with the film strained to the substrate. Indices are on the axes of each space group's standard setting. Each crystal was relaxed beforehand in r²SCAN+rVV10 in VASP. The learned potential PET-MAD ranked its faces and endings, and with D3 chose the arrangement, and but for magnetic metals and some other magnets set the film's thinning and inner displacements and each slab's far face, which DFT holds as they are. r²SCAN+rVV10 in our DFT code (PAW, 480 eV, dipole correction) relaxed up to 6 Å on each side of the interface, and the same atoms of each slab alone, for up to three pairs of endings. The values are those of the pair with the highest work of separation less the cost of its two cuts, which is the potential's less what the bare slabs gain in DFT. Band edges are those of the unstrained bulk crystals in HSE06, plus any spin–orbit shift from r²SCAN in VASP, lined up by the atoms' potentials in each slab's middle, and followed to the interface along any field there.", "check_against_measurements": {"summary": "The valence offsets were compared with published measurements on 103 pairs, whatever face was measured, and the conduction offsets on 40, many of them derived from measured gaps. They were 0.91 and 0.93 eV off (root mean square). Half of the valence offsets were within 0.38 eV, but 19 missed by over 1 eV, and the worst by 3.9 eV. Sorted afterwards, those with a face that is said to be made neutral by a partly filled plane, or with a warning of a field, did no better than predicting no change, and those with a gap of over 6 eV were about 1.2 eV off. The work and the dipole are unchecked. About a fifth of the library was added after this comparison: most of its magnets, ordered alloys and semimetals, every crystal of over 24 atoms, and those with Pr, Nd or a noble gas.", "properties": {"valence offset": {"bar": "missed, with a mean error in a change of 0.92 eV, against a bar of 0.35 and 1.76 for predicting no change", "least_change_taken_as_resolved": "0.95 eV"}, "conduction offset": {"bar": "missed, with a mean error in a change of 0.70 eV, against a bar of 0.35 and 1.42 for predicting no change", "least_change_taken_as_resolved": "0.95 eV"}}}, "known_limit": "Our DFT code often warns that a k-mesh, which is shifted off Γ, lacks the crystal's symmetry. For 107 bulk crystals with that warning, the HSE06 gaps were within 0.1 eV of VASP's. Its effect on the slabs is untested.", "warnings": ["Nothing tests how far the two crystals would react in time, or whether this interface could be grown. Other faces, endings or oxygen contents can give very different values."], "caution": "Some of these results are doubtful; see the notes after them.", "substrate": {"formula": "AgGaSe2", "space_group": "I-42d", "lattice_lengths_A": [5.982, 5.982, 10.955], "face": "(101)", "cells_in_the_ending": 1, "outer_planes_before_relaxing": "Se, Ga at 0.5 Å, Se at 1.2 Å, Ga at 1.8 Å", "on_the_relaxed_bare_face": "each element's outermost atom lies at a depth of 0.0 Å for Se, 1.1 Å for Ga and 3.0 Å for Ag", "hse06_gap_eV": 1.39, "r2scan_rvv10_gap_without_spin_orbit_coupling_eV": 0.83, "spin_orbit_coupling_included": true, "bare_ionisation_energy_eV": 5.99, "bare_electron_affinity_eV": 4.6}, "film": {"formula": "CaPtO3", "space_group": "Cmcm", "lattice_lengths_A": [3.142, 9.849, 7.357], "face": "(011)", "cells_in_the_ending": 1, "outer_planes_before_relaxing": "O₂, O at 0.6 Å, Ca₂Pt₂ at 1.0 Å, O at 1.5 Å", "on_the_relaxed_bare_face": "each element's outermost atom lies at a depth of 0.0 Å for O, 0.9 Å for Ca and 0.9 Å for Pt", "note": "The lattice lengths are the unstrained crystal's, and the bare levels the strained film's.", "hse06_gap_eV": 3.11, "r2scan_rvv10_gap_without_spin_orbit_coupling_eV": 1.64, "spin_orbit_coupling_included": true, "bare_ionisation_energy_eV": 7.23, "bare_electron_affinity_eV": 4.12}, "fit": "2 cells of CaPtO₃(011) on 2 of AgGaSe₂(101), with [100] along [010], in 74.7 Å² and 240 atoms; the film is strained by +1.5% and −4.8% in the plane and +0.9% along its normal", "values": {"valence_offset_eV": -1.41, "conduction_offset_eV": 0.31, "work_of_separation_J_per_m2": 1.57, "shortest_distance_across_A": 1.86, "interface_dipole_eV": -0.17, "alignment": "straddling (type I), with the lower conduction edge in AgGaSe₂ and the higher valence edge in AgGaSe₂"}, "standard_errors": {}, "definitions": {"valence_offset_eV": "The film's valence edge less the substrate's.", "conduction_offset_eV": "The film's conduction edge less the substrate's.", "work_of_separation_J_per_m2": "The energy to part the interface into two relaxed slabs, with the film still strained.", "shortest_distance_across_A": "The shortest distance between an atom of the substrate and one of the film.", "interface_dipole_eV": "How far joining raises the film's levels against the substrate's, from where a common vacuum level puts them."}, "search": ["the learned potential PET-MAD, with D3's dispersion, relaxed 32 placings of 2 pairs of endings, and has a work of separation of 1.52 J/m² for this one", "AgGaSe₂ ends, before relaxing and in one cell of its face, in Se, Ga at 0.5 Å, Se at 1.2 Å, Ga at 1.8 Å", "CaPtO₃ ends, before relaxing and in one cell of its face, in O₂, O at 0.6 Å, Ca₂Pt₂ at 1.0 Å, O at 1.5 Å"], "other_endings": ["in the same DFT with AgGaSe₂ ending in Ag, Se at 0.7 Å, Ag at 1.3 Å, Se at 2.1 Å, which ranks 0.64 J/m² behind: valence offset −0.44 eV, conduction offset +1.28 eV, dipole +1.03 eV and work of separation 0.93 J/m², with a bare ionisation energy of 5.76 eV for AgGaSe₂ and O–Se nearest across (its joined cell's furthest atom, of Ag, moved 1.71 Å; less sure, for next to no gap in the joined cell, states deep in a bare slab's gap and a rearranged joined cell)"], "bonding": "shortest distance across 1.86 Å (O–Se, the film's atom first); contacts within 1.17 times their covalent radii and 0.7 Å of both atoms' shortest: O–Se 1.3 per nm² at 1.86 Å, O–Ga 2.7 per nm² at 1.88–1.92 Å, Pt–Ga 1.3 per nm² at 2.47 Å, Pt–Se 1.3 per nm² at 2.55 Å, Ca–Se 2.7 per nm² at 3.06–3.19 Å", "structure": {"cell_A": [[5.982, 0.0, 0.0], [0.0, 12.482, 0.0], [0.0, 0.0, 64.0]], "symbols": "Ag Se Ag Se Ga Se Ga Se Ag Se Ag Se Ga Se Ga Se Ag Se Ag Se Ga Se Ga Se Ag Se Ag Se Ga Se Ga Se Ag Se Ag Se Ga Se Ga Se Ag Se Ag Se Ga Se Ga Se Ag Se Ag Se Ga Se Ga Se Ag Se Ag Se Ga Se Ga Se Ag Se Ag Se Ga Se Ga Se Ag Se Ag Se Ga Se Ga Se O O O Ca Pt Pt Ca O O O O O O Ca Pt Pt Ca O O O O O O Ca Pt Pt Ca O O O O O O Ca Pt Pt Ca O O O O O O Ca Pt Pt Ca O O O O O O Ca Pt Pt Ca O O O O O O Ca Pt Pt Ca O O O O O O Ca Pt Pt Ca O O O O O O Ca Pt Pt Ca O O O O O O Ca Pt Pt Ca O O O O O O Ca Pt Pt Ca O O O O O O Ca Pt Pt Ca O O O O O O Ca Pt Pt Ca O O O O O O Ca Pt Pt Ca O O O O O O Ca Pt Pt Ca O O O O O O Ca Pt Pt Ca O O O", "substrate_atoms": 80, "positions_from_the_learned_potential_A": [[2.8, 4.95, 8.07], [3.88, 0.16, 7.52], [5.67, 1.47, 8.85], [4.62, 3.88, 9.35], [0.08, 5.86, 9.68], [1.71, 1.49, 10.45], [3.0, 3.44, 11.1], [1.49, 5.26, 11.58], [5.98, 1.02, 12.4], [4.3, 2.93, 13.06], [5.98, 4.85, 13.71], [1.5, 0.62, 14.53], [2.99, 2.45, 15.03], [1.68, 4.37, 15.68], [5.98, 0.05, 16.34], [4.49, 1.88, 16.83], [5.98, 3.88, 17.65], [4.3, 5.8, 18.31], [2.99, 1.48, 18.96], [1.5, 3.49, 19.78], [2.99, 5.32, 20.28], [4.67, 0.99, 20.93], [5.98, 2.91, 21.59], [4.49, 4.74, 22.08], [2.99, 0.51, 22.9], [1.31, 2.43, 23.56], [2.99, 4.34, 24.21], [4.49, 0.11, 25.03], [5.98, 1.94, 25.53], [4.67, 3.86, 26.18], [5.98, 5.78, 26.84], [1.5, 1.37, 27.33], [2.88, 3.46, 28.09], [1.23, 5.35, 28.86], [5.96, 0.55, 29.28], [4.37, 2.76, 30.13], [5.67, 4.67, 30.57], [1.54, 0.66, 31.42], [3.02, 2.52, 32.1], [1.15, 4.13, 32.41], [5.79, 11.19, 8.07], [0.89, 6.4, 7.52], [2.68, 7.71, 8.85], [1.63, 10.12, 9.35], [3.07, 12.1, 9.68], [4.7, 7.73, 10.45], [0.01, 9.68, 11.1], [4.48, 11.5, 11.58], [2.99, 7.26, 12.4], [1.31, 9.18, 13.06], [2.99, 11.09, 13.71], [4.49, 6.86, 14.53], [5.98, 8.69, 15.03], [4.67, 10.61, 15.68], [2.99, 6.29, 16.34], [1.5, 8.12, 16.83], [2.99, 10.12, 17.65], [1.31, 12.04, 18.31], [5.98, 7.72, 18.96], [4.49, 9.73, 19.78], [5.98, 11.56, 20.28], [1.68, 7.23, 20.93], [2.99, 9.15, 21.59], [1.5, 10.98, 22.08], [5.98, 6.75, 22.9], [4.3, 8.67, 23.56], [5.98, 10.59, 24.21], [1.5, 6.35, 25.03], [2.99, 8.18, 25.53], [1.68, 10.1, 26.18], [2.99, 12.02, 26.84], [4.49, 7.61, 27.33], [5.95, 9.87, 28.16], [4.01, 11.4, 28.89], [3.06, 7.17, 29.46], [1.53, 9.16, 30.3], [2.33, 10.93, 31.76], [4.45, 6.49, 31.59], [5.82, 8.46, 31.79], [4.77, 10.76, 31.81], [4.97, 0.93, 56.45], [3.47, 10.88, 56.48], [3.46, 7.59, 56.04], [4.96, 3.11, 55.37], [3.47, 0.05, 55.48], [4.96, 6.35, 55.57], [4.96, 9.55, 55.56], [3.46, 4.95, 55.29], [3.47, 1.79, 54.43], [4.97, 11.67, 54.37], [3.47, 9.25, 53.57], [4.97, 6.64, 53.55], [4.97, 3.49, 52.98], [0.48, 11.52, 52.54], [4.97, 8.39, 52.53], [3.47, 2.2, 52.48], [3.47, 5.28, 52.46], [4.97, 0.94, 52.0], [4.96, 10.12, 51.49], [3.47, 7.53, 51.45], [4.97, 5.17, 50.6], [0.48, 2.59, 50.53], [0.48, 11.83, 50.04], [4.97, 7.47, 49.53], [3.47, 4.34, 49.52], [4.97, 10.58, 49.52], [4.97, 1.2, 49.52], [3.47, 9.33, 49.01], [3.47, 6.09, 48.51], [4.97, 3.51, 48.45], [0.48, 1.17, 47.63], [4.97, 11.07, 47.56], [4.97, 7.83, 47.06], [0.48, 3.46, 46.56], [4.97, 0.33, 46.55], [3.47, 6.57, 46.55], [3.47, 9.68, 46.55], [4.97, 5.32, 46.04], [4.97, 2.09, 45.54], [3.47, 11.98, 45.47], [4.97, 9.64, 44.66], [3.47, 7.06, 44.59], [3.47, 3.82, 44.09], [4.97, 11.94, 43.59], [3.47, 8.81, 43.58], [4.97, 2.57, 43.58], [4.97, 5.67, 43.57], [3.47, 1.31, 43.06], [3.47, 10.56, 42.57], [4.97, 7.98, 42.5], [3.47, 5.64, 41.69], [4.97, 3.05, 41.62], [4.97, 12.3, 41.12], [0.48, 7.93, 40.61], [4.97, 4.8, 40.61], [3.47, 11.04, 40.6], [3.47, 1.67, 40.6], [4.97, 9.79, 40.09], [4.97, 6.56, 39.59], [3.47, 3.97, 39.53], [4.98, 1.6, 38.71], [3.46, 11.47, 38.65], [3.47, 8.23, 38.12], [4.96, 3.85, 37.66], [3.47, 0.76, 37.67], [4.96, 6.96, 37.64], [4.96, 10.1, 37.66], [3.48, 5.69, 37.11], [3.5, 2.49, 36.69], [4.96, 12.37, 36.59], [3.43, 9.99, 35.75], [4.95, 7.38, 35.66], [4.99, 4.23, 34.83], [0.51, 12.28, 34.66], [4.92, 9.13, 34.72], [3.53, 2.87, 34.48], [3.47, 6.04, 34.62], [5.05, 1.59, 34.09], [4.91, 10.88, 33.65], [0.42, 8.28, 33.59], [1.98, 0.93, 56.45], [0.48, 10.88, 56.48], [0.47, 7.59, 56.04], [1.97, 3.11, 55.37], [0.48, 0.05, 55.48], [1.97, 6.35, 55.57], [1.97, 9.55, 55.56], [0.47, 4.95, 55.29], [0.47, 1.79, 54.43], [1.98, 11.67, 54.37], [0.48, 9.25, 53.57], [1.98, 6.64, 53.55], [1.98, 3.49, 52.98], [3.47, 11.52, 52.54], [1.98, 8.39, 52.53], [0.48, 2.2, 52.48], [0.48, 5.28, 52.46], [1.97, 0.94, 52.0], [1.97, 10.12, 51.49], [0.48, 7.53, 51.45], [1.98, 5.17, 50.6], [3.47, 2.59, 50.53], [3.47, 11.83, 50.04], [1.98, 7.47, 49.53], [0.48, 4.34, 49.52], [1.98, 10.58, 49.52], [1.98, 1.2, 49.52], [0.48, 9.33, 49.01], [0.48, 6.09, 48.51], [1.98, 3.51, 48.45], [3.47, 1.17, 47.63], [1.98, 11.07, 47.56], [1.97, 7.83, 47.06], [3.47, 3.46, 46.56], [1.98, 0.33, 46.55], [0.48, 6.57, 46.55], [0.48, 9.68, 46.55], [1.98, 5.32, 46.04], [1.98, 2.09, 45.54], [0.48, 11.98, 45.47], [1.98, 9.64, 44.66], [0.48, 7.06, 44.59], [0.48, 3.82, 44.09], [1.98, 11.94, 43.59], [0.48, 8.81, 43.58], [1.98, 2.57, 43.58], [1.98, 5.67, 43.57], [0.48, 1.31, 43.06], [0.48, 10.56, 42.57], [1.98, 7.98, 42.5], [0.48, 5.64, 41.69], [1.98, 3.05, 41.62], [1.97, 12.3, 41.12], [3.47, 7.93, 40.61], [1.98, 4.8, 40.61], [0.48, 11.04, 40.6], [0.48, 1.67, 40.6], [1.98, 9.79, 40.09], [1.98, 6.56, 39.59], [0.48, 3.97, 39.53], [1.96, 1.6, 38.7], [0.47, 11.5, 38.65], [0.48, 8.23, 38.13], [1.99, 3.83, 37.62], [0.48, 0.75, 37.62], [1.98, 6.96, 37.63], [1.96, 10.09, 37.65], [0.48, 5.68, 37.13], [0.44, 2.48, 36.56], [1.98, 12.36, 36.6], [0.46, 10.04, 35.75], [1.97, 7.39, 35.65], [2.06, 4.18, 35.08], [3.47, 12.32, 34.82], [1.96, 9.16, 34.66], [0.55, 2.92, 34.57], [0.49, 5.99, 34.77], [2.01, 1.57, 34.31], [1.98, 10.87, 33.59], [3.45, 8.3, 33.64]], "relaxed_positions_A": [[2.8, 4.95, 8.07], [3.88, 0.16, 7.52], [5.67, 1.47, 8.85], [4.62, 3.88, 9.35], [0.08, 5.86, 9.68], [1.71, 1.49, 10.45], [3.0, 3.44, 11.1], [1.49, 5.26, 11.58], [5.98, 1.02, 12.4], [4.3, 2.93, 13.06], [5.98, 4.85, 13.71], [1.5, 0.62, 14.53], [2.99, 2.45, 15.03], [1.68, 4.37, 15.68], [5.98, 0.05, 16.34], [4.49, 1.88, 16.83], [5.98, 3.88, 17.65], [4.3, 5.8, 18.31], [2.99, 1.48, 18.96], [1.5, 3.49, 19.78], [2.99, 5.32, 20.28], [4.67, 0.99, 20.93], [5.98, 2.91, 21.59], [4.49, 4.74, 22.08], [2.99, 0.51, 22.9], [1.31, 2.43, 23.56], [2.99, 4.34, 24.21], [4.49, 0.11, 25.03], [5.98, 1.94, 25.53], [4.67, 3.86, 26.18], [5.98, 5.78, 26.84], [1.5, 1.37, 27.33], [2.88, 3.46, 28.07], [1.23, 5.35, 28.86], [5.94, 0.55, 29.27], [4.36, 2.76, 30.13], [5.66, 4.67, 30.57], [1.52, 0.68, 31.43], [3.02, 2.54, 32.1], [1.16, 4.16, 32.41], [5.79, 11.19, 8.07], [0.89, 6.4, 7.52], [2.68, 7.71, 8.85], [1.63, 10.12, 9.35], [3.07, 12.1, 9.68], [4.7, 7.73, 10.45], [0.01, 9.68, 11.1], [4.48, 11.5, 11.58], [2.99, 7.26, 12.4], [1.31, 9.18, 13.06], [2.99, 11.09, 13.71], [4.49, 6.86, 14.53], [5.98, 8.69, 15.03], [4.67, 10.61, 15.68], [2.99, 6.29, 16.34], [1.5, 8.12, 16.83], [2.99, 10.12, 17.65], [1.31, 12.04, 18.31], [5.98, 7.72, 18.96], [4.49, 9.73, 19.78], [5.98, 11.56, 20.28], [1.68, 7.23, 20.93], [2.99, 9.15, 21.59], [1.5, 10.98, 22.08], [5.98, 6.75, 22.9], [4.3, 8.67, 23.56], [5.98, 10.59, 24.21], [1.5, 6.35, 25.03], [2.99, 8.18, 25.53], [1.68, 10.1, 26.18], [2.99, 12.02, 26.84], [4.49, 7.61, 27.33], [5.94, 9.84, 28.14], [4.02, 11.38, 28.9], [3.07, 7.17, 29.45], [1.54, 9.16, 30.3], [2.33, 10.95, 31.74], [4.45, 6.49, 31.61], [5.83, 8.45, 31.76], [4.77, 10.77, 31.82], [4.96, 0.91, 56.44], [3.46, 10.85, 56.48], [3.45, 7.56, 56.04], [4.95, 3.08, 55.36], [3.46, 0.02, 55.47], [4.95, 6.33, 55.56], [4.95, 9.52, 55.55], [3.45, 4.92, 55.28], [3.45, 1.77, 54.42], [4.96, 11.64, 54.36], [3.46, 9.22, 53.57], [4.96, 6.61, 53.54], [4.96, 3.46, 52.97], [0.47, 11.49, 52.53], [4.96, 8.36, 52.52], [3.46, 2.17, 52.48], [3.46, 5.26, 52.46], [4.96, 0.91, 51.99], [4.95, 10.09, 51.48], [3.46, 7.5, 51.44], [4.96, 5.14, 50.6], [0.47, 2.56, 50.53], [0.47, 11.81, 50.03], [4.96, 7.44, 49.53], [3.46, 4.31, 49.52], [4.96, 10.55, 49.52], [4.96, 1.18, 49.51], [3.46, 9.3, 49.01], [3.46, 6.06, 48.51], [4.96, 3.48, 48.44], [0.47, 1.14, 47.63], [4.96, 11.04, 47.56], [4.96, 7.8, 47.06], [0.47, 3.44, 46.56], [4.96, 0.31, 46.55], [3.46, 6.55, 46.55], [3.46, 9.65, 46.54], [4.96, 5.29, 46.03], [4.96, 2.06, 45.54], [3.46, 11.95, 45.47], [4.96, 9.61, 44.65], [3.46, 7.03, 44.58], [3.46, 3.79, 44.08], [4.96, 11.91, 43.58], [3.46, 8.78, 43.57], [4.96, 2.54, 43.57], [4.96, 5.65, 43.57], [3.46, 1.29, 43.06], [3.46, 10.53, 42.56], [4.96, 7.95, 42.5], [3.46, 5.61, 41.68], [4.96, 3.03, 41.61], [4.96, 12.27, 41.11], [0.47, 7.91, 40.61], [4.96, 4.78, 40.6], [3.46, 11.02, 40.6], [3.46, 1.64, 40.59], [4.96, 9.76, 40.09], [4.96, 6.53, 39.59], [3.46, 3.94, 39.52], [4.97, 1.58, 38.72], [3.45, 11.45, 38.65], [3.46, 8.23, 38.11], [4.95, 3.83, 37.63], [3.46, 0.74, 37.67], [4.95, 6.95, 37.63], [4.96, 10.09, 37.65], [3.46, 5.69, 37.12], [3.49, 2.47, 36.7], [4.95, 12.37, 36.57], [3.42, 10.0, 35.75], [4.94, 7.39, 35.67], [4.99, 4.26, 34.86], [0.5, 12.3, 34.64], [4.91, 9.14, 34.72], [3.53, 2.88, 34.49], [3.46, 6.05, 34.61], [5.04, 1.61, 34.09], [4.92, 10.88, 33.67], [0.42, 8.31, 33.59], [1.97, 0.91, 56.44], [0.47, 10.85, 56.48], [0.46, 7.56, 56.04], [1.96, 3.08, 55.36], [0.47, 0.02, 55.47], [1.96, 6.33, 55.56], [1.96, 9.52, 55.55], [0.46, 4.92, 55.28], [0.46, 1.77, 54.42], [1.97, 11.64, 54.36], [0.47, 9.22, 53.57], [1.97, 6.61, 53.54], [1.97, 3.46, 52.97], [3.46, 11.49, 52.53], [1.97, 8.36, 52.52], [0.47, 2.17, 52.48], [0.47, 5.26, 52.46], [1.96, 0.91, 51.99], [1.96, 10.09, 51.48], [0.47, 7.5, 51.44], [1.97, 5.14, 50.6], [3.46, 2.56, 50.53], [3.46, 11.81, 50.03], [1.97, 7.44, 49.53], [0.47, 4.31, 49.52], [1.96, 10.55, 49.52], [1.97, 1.18, 49.51], [0.47, 9.3, 49.01], [0.47, 6.06, 48.51], [1.97, 3.48, 48.44], [3.46, 1.14, 47.63], [1.97, 11.04, 47.56], [1.96, 7.8, 47.06], [3.46, 3.44, 46.56], [1.97, 0.31, 46.55], [0.47, 6.55, 46.55], [0.47, 9.65, 46.54], [1.97, 5.29, 46.03], [1.97, 2.06, 45.54], [0.47, 11.95, 45.47], [1.97, 9.61, 44.65], [0.47, 7.03, 44.58], [0.47, 3.79, 44.08], [1.97, 11.91, 43.58], [0.47, 8.78, 43.57], [1.96, 2.54, 43.57], [1.97, 5.65, 43.57], [0.47, 1.29, 43.06], [0.47, 10.53, 42.56], [1.97, 7.95, 42.5], [0.47, 5.61, 41.68], [1.97, 3.03, 41.61], [1.96, 12.27, 41.11], [3.46, 7.91, 40.61], [1.97, 4.78, 40.6], [0.47, 11.02, 40.6], [0.47, 1.64, 40.59], [1.97, 9.76, 40.09], [1.97, 6.53, 39.59], [0.47, 3.94, 39.52], [1.95, 1.58, 38.71], [0.47, 11.49, 38.65], [0.47, 8.23, 38.12], [1.97, 3.81, 37.6], [0.47, 0.74, 37.62], [1.97, 6.95, 37.63], [1.95, 10.08, 37.64], [0.47, 5.68, 37.13], [0.43, 2.46, 36.56], [1.97, 12.35, 36.59], [0.45, 10.05, 35.75], [1.96, 7.41, 35.65], [2.05, 4.2, 35.11], [3.46, 12.33, 34.8], [1.95, 9.17, 34.66], [0.54, 2.94, 34.56], [0.48, 6.0, 34.76], [2.01, 1.59, 34.33], [1.98, 10.88, 33.59], [3.43, 8.33, 33.65]], "largest_force_eV_per_A": 0.022}, "notes_on_the_results": {"warnings": ["Alone, the slab of CaPtO₃ has states deep in its gap, as a face that isn't fully reconstructed does. Its bare levels, the dipole and the work may therefore be far from a real surface's, and so may the line-up where the crystals hardly bond.", "The joined cell has next to no gap in r²SCAN, so the offsets depend on how the states there are filled."]}, "run_times": ["structure search with the learned potential PET-MAD and D3 (240 atoms): 668 s on 16 vCPUs (AMD EPYC).", "r²SCAN+rVV10 potentials and edges of a bulk crystal in our DFT code, 2 runs (8 to 10 atoms): 5 to 7 s each on 16 vCPUs (AMD EPYC, Intel Xeon).", "HSE06 band edges of a bulk crystal in our DFT code, 2 runs (8 to 10 atoms): 6 to 15 s each on 16 vCPUs (AMD EPYC).", "r²SCAN+rVV10 relaxation of a slab in our DFT code, 5 runs (80 to 240 atoms): 69 to 3,656 s each on 16 vCPUs (Intel Xeon).", "r²SCAN+rVV10 single point of a slab in our DFT code, 5 runs (80 to 240 atoms): 65 to 870 s each on 16 vCPUs (AMD EPYC, Intel Xeon)."]}